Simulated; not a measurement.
{"formula": "Y8AuIn3", "space_group": "P6_3mc", "property": "magnetic ground state among collinear orders", "method": {"name": "r²SCAN", "program": "dft", "known_error": "On metals with no moment on V to Ni or in an f shell in our tests, it told rightly whether a magnet has a net moment or is an antiferromagnet in 4 of 7, gave moments to 7 of 18 that have no magnetic order, and made weak magnets' moments several times too large. Its competing phases and elements may have used any of our builds. Put on one zero, their energies agreed within 0.13 meV per atom in nine of ten, but about one magnetic run in fifty ended in another state."}, "notes": ["The moments are spins alone, and a site's is that within a sphere whose radius is about 0.4 of its atom's shortest bond.", "A label such as Y1 counts that element's sites, in the structure's order.", "The values with spin–orbit coupling rest on a further run, with no atom moved and the spins started along c. All the others leave it out.", "r²SCAN can give a metal moments that are too large, or that the real one lacks, and can choose the wrong order."], "caution": "Some of these results are doubtful; see the notes after them.", "structure": {"cell": {"a": 10.61, "c": 6.925}, "sites": [["Y", "2a", 0, 0, 0], ["Y", "2b", "1/3", "2/3", 0.1225], ["Y", "6c", 0.1717, 0.8283, 0.764], ["Y", "6c", 0.4743, 0.5257, 0.4799], ["Au", "2b", "1/3", "2/3", 0.7137], ["In", "6c", 0.1652, 0.8348, 0.241]], "relaxed_in": "r²SCAN", "starting_structure": "a guess, made by putting other elements into another crystal's structure, and relaxing or resizing it with learned potentials"}, "values": {"magnetic_order": "antiferromagnetic", "kind_of_order_is_decided_in_this_method": true, "net_moment_μB_per_formula_unit": 0.0, "site_moments_μB": {"Y1": [0.36, -0.36], "Y3": [0.08, -0.08], "Y4": [0.06, -0.06, 0.0], "In": [0.03, -0.03]}, "with_spin_orbit": {"sizes_of_spin_moments_μB": {"Y": {"from": 0.0, "to": 0.36}}}, "without_it_on_the_same_k_points": {"sizes_of_spin_moments_μB": {"Y": {"from": 0.0, "to": 0.36}}}, "list_of_orders": [{"order": "the ground state's order (spins opposed in none of the Y1–Y1 pairs at 3.46 Å and 2/3 at 10.61 Å)", "energy_meV_per_magnetic_atom": -8.7}, {"order": "parallel spins", "energy_meV_per_magnetic_atom": 0}, {"order": "spins opposed in half of the Y1–Y1 pairs at 3.46 Å and 2/3 at 10.61 Å", "energy_meV_per_magnetic_atom": 6.5}, {"order": "spins opposed in half of the Y1–Y1 pairs at 3.46 Å and none at 10.61 Å (0.2 μB on Y)", "energy_meV_per_magnetic_atom": 15.5}]}, "ground_state": {"method": "r²SCAN", "program": "dft", "energy_above_hull_meV_per_atom": 3}, "notes_on_the_results": {"notes": ["By their coarse meshes of k-points, the list's energies can be several meV off.", "Spins are parallel out to 10.39 Å, and opposed in 2/3 of the Y1–Y1 pairs at 10.61 Å and in 2/3 at 11.16 Å. The spins form alternating (100) layers, 9.2 Å apart.", "This is the lowest state found from seven collinear starts. The list's distances and energies, per magnetic atom, are from rougher runs with fewer k-points, on the structure relaxed from parallel spins. With the full k-points, and relaxed only where that promised a gain, this state lies 7.5 meV per magnetic atom below parallel spins. Relaxing this order promised next to no gain, so its structure is the one to which the parallel start relaxed. The list leaves out the state without moments, which lies at +18.6. The atoms that count as magnetic here are 1/8 of the Y."]}}